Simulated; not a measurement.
{"film": "amorphous Ga–Zn oxide (Ga:Zn = 5:1)", "defect": "one Cl in place of an O", "series": "Cl atoms in place of O in amorphous Ga–Zn oxide (Ga:Zn = 5:1), from site to site", "method": "Plane-wave PAW DFT in our DFT code, at the one k-point (¼, ¼, ¼) and at the film's own fixed lattice. r²SCAN found the structures, with the middle of a smooth cutoff at 330 eV in the searches and then at 540 eV. HSE06, DD-PBE0 and HISS are single points at those structures, at 510 eV. DD-PBE0 has 1/ε∞ = 0.309 of exact exchange, by the film's calculated ε∞, and HISS is a double range-separated hybrid. An even number of electrons was relaxed without spin, and then tested for a lower magnetic state in r²SCAN, but not in the hybrids. \"HSE06, relaxed\" is no single point, but has each structure converged again in HSE06. At each charge DFT relaxed starting structures about the site. Where a first round of those gave a form of the wanted sort, with an even number of electrons, a learned potential proposed more. The lowest form of that sort was taken, which needn't be the lowest in the cell. Where hops were searched, it then settled, step by step, into any lower minimum that it reaches with its charge kept, either over less than 0.2 eV or, if that minimum is no hop away, by a way no higher than its lowest hop. The film wasn't annealed about it. At +1 it's the ion Cl⁻ at the chosen O's site, or within 2.5 Å of it. At −1, r²SCAN searched for a form that traps two further electrons on metals, of which one lies within 4.2 Å of that site or of the ion. Where there is none, or the level (+1/−1) lies over the conduction edge, it's a shallow donor as far as this search shows, and any such trap is at most metastable. Its starts had the ion at or beside its site, so that form and level are for an ion that has had no time to diffuse away. Parting into a neutral vacancy and a distant ion is often lower, and is estimated apart, where both were calculated. That adds the vacancy's formation energy to that of the added ion that is its cell's lowest in r²SCAN, with no interaction or barrier. Charge 0 wasn't searched, since all three traps of one electron that we tested gave it to the band in a larger cell. A hop moves the defect by over 1.5 Å, or changes which anions are bonded to each other. It keeps its charge all the way, and in r²SCAN has a barrier back of at least 0.15 eV. Ways on which the charge leaves for a band weren't aimed at, and don't count. A move of under 2.5 Å counts only if the ion both loses a metal and gains one. Changing places with an O was hardly searched. A hop may only cross the void that it's in, and leaving that can take several times as much, so the lowest doesn't show how mobile it is. Its hops were aimed at places between the film's atoms. Most leave its own site vacant, though an O may move in. Those by way of a second vacancy, which may be far lower, weren't searched. A hop's barrier is r²SCAN's highest saddle over the start, with no zero-point energy or correction for images. Where it has several, those within 0.1 eV of that one were tested too, and some lower ones, as where its prefactor is large. Its rate adds the waiting time over any of them that lengthens the wait by a quarter or more in some method. An untested one may still be the slowest. A rate is along that one way, and counts no time in any minimum but the start. A hop's end may fall further. A single hop may be undone, so these aren't the activation energies of diffusion. Climbing-image nudged elastic bands (NEBs) ran towards the likeliest neighbouring minima. A saddle was sought at each hump, and any that converged was relaxed down both sides, until saddles, or NEBs with no hump, joined the two ends, or a few rounds had run. The lowest hops found are given, with each sort of end in turn. Rates are from harmonic transition-state theory with quantum modes and no thermal expansion, times Skodje and Truhlar's tunnelling factor for a parabolic barrier. A prefactor is one saddle's rate divided by exp(−barrier/kT), so it includes the zero-point energy, which the barrier leaves out. Every method's rate has r²SCAN's prefactor, in which any other mode within 15 cm⁻¹ of zero counts as 15. The modes are the whole cell's, at the lower cutoff. Structures and charges are r²SCAN's. A way that was still unjoined after a few rounds of NEBs was dropped, unless those put it under every joined hop, in which case more were run. In, Ga and Zn count as bonded to O, F or N within 2.65, 2.35 and 2.5 Å, and to Cl within 0.35 more. Two anions are bonded within 2.1 Å, or 2.3 with Cl. A metal's count of O leaves out an added O₂. Its bond to O is broken or made if it passes that length by 0.15 Å on both sides.", "film's_making": "The film is modelled by 8 cubic, periodic and stoichiometric cells of 174 atoms, with no surface and no hydrogen of their own. A learned potential cooled each from a melt, at 10 K/ps from 1,900 to 700 K, at no pressure. r²SCAN relaxed the cells to zero pressure, though a cube keeps a shear stress of about 1 GPa, and aged them: it put a vacancy (neutral, and +2) or a proton at each O, or a hydride beside each metal atom, relaxed, undid that and relaxed again, and kept any form that was over 0.04 eV lower with no O–O or metal–metal bond. A wider search can still find lower ones. A sputtered or ALD film isn't made so, and its structure may differ.", "known_errors": "At 14 sites of seven such defects in two compositions, r²SCAN's search was repeated with about twice the starts and paths. Two, of F and Cl in an O's place, found lower starts and hadn't ended. Of the others' 14 lowest barriers, eight stayed within 0.05 eV, and six fell, by 3 to 23%, so a lower hop is often missed. Converged again in cells four times as large, in r²SCAN at the lower cutoff, 13 barriers moved by 0.06 eV (root mean square; 4% of their mean), and one of them by about 20%. Another, which moves 26 atoms, didn't converge there. At the same structures, 94 r²SCAN barriers, none of them O₂'s, differed in VASP by 0.05 eV (root mean square; 4% of their mean), and the oxide ion's by 9%. Against the RPA at the same structures, 131 barriers of F, Cl, N₂ and the oxide ion differed by 8% in r²SCAN, 4% in HSE06, 5% in DD-PBE0 and 14% in HISS (root mean squares, over their mean of 1.3 eV). These defects' prefactors weren't tested, and nor was the harmonic approximation.", "lab_check": "We know of no measured barrier or rate that is surely this defect's, so these values are unchecked.", "cell": {"atoms": "Ga60 Zn12 O102", "side_Å": 12.8, "film's_density_g/cm³": 5.2}, "site": "cell 8, site 132 (Ga3), an O that was chosen at random, apart from its cell's others", "charges": [{"charge": "+1", "start": {"it_is": "a chloride ion", "its_anions": [{"atom": "Cl", "its_metals_(and_how_many_O_each_has)": "Ga at 2.35 Å (4 O), Ga at 2.36 Å (4 O), Ga at 2.50 Å (4 O)", "Bader_charge_e": -0.65}]}, "search": "36 relaxations at neighbouring places, 15 NEBs and 17 saddles, some of which may be the same", "hops": [{"hop": "Cl moves to another place", "its_move_Å": 2.22, "its_metals": {"kept": "Ga2", "lost": "Ga", "gained": "Zn2"}, "from_its_site_at_the_start_and_the_end_Å": [0.6, 2.1], "an_O_ends_within_1_Å_of_where_it_was": false, "saddles_on_the_way": 4, "film's_change": {"furthest_move": "O by 2.98 Å", "move_over_0.5_Å": "14 O, 1 Cl, 5 Ga and 2 Zn", "bonds_broken": "3 Ga–O and 4 Zn–O", "bonds_made": "5 Ga–O and 3 Zn–O"}, "saddle": {"its_unstable_mode_moves_most": "O", "its_anions": [{"atom": "Cl", "its_metals_(and_how_many_O_each_has)": "Ga at 2.34 Å (4 O), Ga at 2.47 Å (4 O), Ga at 2.67 Å (4 O), Ga at 2.68 Å (4 O)", "Bader_charge_e": -0.67}], "moving_O's_metals": "Ga at 1.74 Å (4 O), Zn at 1.82 Å (4 O)", "atoms_within_3.5_Å_of_the_moving_O_xyz": "O 0.00 0.00 0.00; Ga 0.41 -1.15 -1.24; Zn 0.84 0.12 1.61; Cl -2.25 -1.19 -1.12; O -0.90 0.62 2.60; O 2.16 -1.80 -0.97; O 1.14 -0.23 -2.76; O 0.86 2.88 -0.07; Ga -0.83 2.85 -0.79; O 2.18 1.39 2.09; O 3.21 0.74 -0.67; O -1.81 2.06 -2.08; O 0.90 -1.42 3.04", "imaginary_wavenumber_cm⁻¹": 67}, "end": {"it_is": "a chloride ion", "its_anions": [{"atom": "Cl", "its_metals_(and_how_many_O_each_has)": "Ga at 2.31 Å (5 O), Zn at 2.46 Å (4 O), Ga at 2.54 Å (4 O), Zn at 2.81 Å (4 O)", "Bader_charge_e": -0.65}]}, "end_over_the_start_eV": {"r²SCAN": 1.05, "HSE06": 1.09, "DD-PBE0": 1.1, "HISS": 1.07, "HSE06, relaxed": 1.08}, "barrier_eV": {"r²SCAN": 2.07, "HSE06": 2.09, "DD-PBE0": 2.1, "HISS": 2.09, "HSE06, relaxed": 2.09}, "barrier's_range_across_methods": {"eV": 0.03, "percent_of_their_mean": 1}, "zero-point_change_eV": 0.0, "rates": {"100 °C": {"prefactor_THz": 11.0, "log10_of_the_rate_per_second": {"r²SCAN": -14.9, "HSE06": -15.2, "DD-PBE0": -15.3, "HISS": -15.2, "HSE06, relaxed": -15.2}, "range_in_decades": 0.4}, "250 °C": {"prefactor_THz": 12.0, "log10_of_the_rate_per_second": {"r²SCAN": -6.9, "HSE06": -7.1, "DD-PBE0": -7.2, "HISS": -7.1, "HSE06, relaxed": -7.0}, "range_in_decades": 0.3}, "400 °C": {"prefactor_THz": 12.0, "log10_of_the_rate_per_second": {"r²SCAN": -2.4, "HSE06": -2.6, "DD-PBE0": -2.6, "HISS": -2.6, "HSE06, relaxed": -2.5}, "range_in_decades": 0.2}}, "notes": ["Much of the cell rearranges on the way, so its barrier and prefactor may depend strongly on the cell's size."]}], "barriers_of_the_other_hops_that_were_found,_in_r²SCAN_at_the_lower_cutoff_eV": [2.4, 2.58, 2.79, 2.96, 3.66], "notes": ["While its hops were searched, it settled 0.07 eV under the first search's lowest form, in r²SCAN, and they start from there.", "r²SCAN's search also met a minimum 0.46 eV under the start, with the defect 2.4 Å away and 6 of the atoms moved by over 0.5 Å."]}], "note_on_the_runs": "A run of rough relaxations has up to four, with the time of all and the steps of the longest.", "run_times": ["rough r²SCAN relaxations of a search, in our DFT code, 10 runs (174 atoms): 368 to 942 s each on 4 vCPUs (AMD EPYC, AMD EPYC 9755, Intel Xeon).", "rough r²SCAN bands, with their saddles and descents, in our DFT code, 15 runs (174 atoms): 429 to 4,184 s each on 4 vCPUs (AMD EPYC, AMD EPYC 9755, Intel Xeon).", "r²SCAN saddle search and single point, in our DFT code (174 atoms): 389 s on 8 vCPUs (AMD EPYC 9755).", "single points in HSE06, DD-PBE0, HISS, with the search for lower states, in our DFT code, 2 runs (174 atoms): 38 to 39 s each on one H100.", "HSE06 saddle search and single point, in our DFT code (174 atoms): 26 s on one H100.", "r²SCAN relaxation and single point, in our DFT code (174 atoms): 245 s on 8 vCPUs (Intel Xeon 6975P-C).", "HSE06 relaxation and single point, in our DFT code (174 atoms): 22 s on one H100.", "the whole cell's rough r²SCAN force constants, by finite differences, in our DFT code, 2 runs (174 atoms): 172 to 174 s each on one H100."]}